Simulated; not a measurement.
{"formula": "In(NH3)F3", "space_group": "Aem2", "property": "orbital make-up of the electronic states", "method": {"name": "r²SCAN+rVV10, with Löwdin's projections of the states", "program": "our DFT code", "known_error": "In our tests on 61 crystals, our DFT code and VASP agreed within 0.05 eV on a centre and 1 point on a share nine times in ten, but another choice of orbitals often changes a share by 10 to 60% of itself, and typically moves a centre by 0.1 eV, or by 0.3 for an early metal's d and 0.7 for a metal's p."}, "notes": ["Our DFT code projects the states on free atoms' orbitals, made orthogonal by Löwdin's method, and our own script averages over energy, so counts and shares are approximate.", "A shell's centre is the mean energy of the middle 80% of its filled states, over all its element's atoms, and its marks are the means around their 10% and 90% points. Its count includes its share of the bonds, so a formally empty shell has one too.", "What a shell has below the lowest energy that is counted, as in the 2s bands of N, O and F, is left out, so its count can be short.", "Energies are from the valence-band top, and states are counted down to −12 eV, or −17 for In 5s. A shell may have gaps between its marks, so its centre is a mean and needn't be a level. Weight in a distant band can pull a mark far out, and the centre too.", "The shares of the highest filled and the lowest empty state are means over any states that are degenerate with them. Those within 0.3 eV can differ, since a flatter band nearby can outweigh that state.", "The rest of the states lies in shells that aren't named, such as most elements' outer s, or in no orbital, as between the atoms.", "These states are calculated without spin–orbit coupling, which would split In 5p.", "The remaining notes are on the crystal's structure and ground state.", "The gap in r²SCAN+rVV10 is typically 20 to 30% too narrow, by our tests."], "values": {"filled_shells": {"In 5s": {"electrons_per_atom": 0.5, "centre_eV": -4.35, "lower_mark_eV": -6.1, "upper_mark_eV": -1.5}, "In 5p": {"electrons_per_atom": 0.6, "centre_eV": -2.56, "lower_mark_eV": -4.4, "upper_mark_eV": -1.2}, "N 2p": {"electrons_per_atom": 4.3, "centre_eV": -3.67, "lower_mark_eV": -5.1, "upper_mark_eV": -0.3}, "H 1s": {"electrons_per_atom": 0.4, "centre_eV": -4.88, "lower_mark_eV": -5.1, "upper_mark_eV": -3.7}, "F 2p": {"electrons_per_atom": 5.7, "centre_eV": -1.52, "lower_mark_eV": -3.8, "upper_mark_eV": -0.5}}, "shares_within_0.3_eV_of_the_valence_band_top_percent": {"F 2p": 52, "N 2p": 38, "In 5p": 1, "In 5s": 1, "H 1s": 1, "the rest": 7}, "shares_within_0.3_eV_of_the_conduction_band_bottom_percent": {"In 5s": 55, "H 1s": 11, "F 2p": 6, "N 2p": 4, "In 5p": 4, "the rest": 20}, "shares_of_the_highest_filled_state_percent": {"F 2p": 51, "N 2p": 39, "In 5p": 1, "H 1s": 1, "the rest": 8}, "shares_of_the_lowest_empty_state_percent": {"In 5s": 57, "H 1s": 12, "F 2p": 5, "N 2p": 4, "the rest": 21}}, "structure": {"cell": {"a": 5.917, "b": 5.908, "c": 9.71}, "sites": [["In", "4c", 0.2504, 0.25, 0], ["N", "4c", 0.2161, 0.25, 0.222], ["H", "4c", 0.0478, 0.25, 0.2477], ["H", "8d", 0.2878, 0.109, 0.2641], ["F", "4a", 0, 0, 0.4836], ["F", "4b", 0.5, 0, -0.0026], ["F", "4c", 0.2626, 0.25, 0.7899]], "relaxed_in": "r²SCAN+rVV10", "starting_structure": "a guess, made by putting other elements into another crystal's structure, and relaxing or resizing it with learned potentials"}, "ground_state": {"method": "r²SCAN+rVV10", "program": "our DFT code", "energy_above_hull_meV_per_atom": 0, "magnetic_order": "none"}, "run_times": {"this_property": ["Our DFT code, r²SCAN+rVV10 single point with density of states (16 atoms, 5×5×5 k-mesh, 1,210-point k-mesh for the density of states): 53 s on 16 vCPUs (Intel Xeon)."]}}